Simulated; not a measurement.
{"formula": "CuCmS2", "space_group": "P2_1/c", "property": "magnetic ground state among collinear orders", "method": {"name": "r²SCAN", "program": "dft", "known_error": "On compounds of Ce, Yb and the actinides in our tests, it told rightly whether a magnet has a net moment or is an antiferromagnet in 29 of 41, and gave moments to 30 of 43 that have no magnetic order."}, "notes": ["The moments are spins alone, and a site's is that within a sphere whose radius is about 0.4 of its atom's shortest bond.", "The values with spin–orbit coupling rest on a further run, with no atom moved and the spins started along c. All the others leave it out.", "Nearly all the compounds of Cm from which the hull is built are copies of like elements' compounds, so a missing competing phase is likelier than usual.", "The gap in r²SCAN is typically 20 to 30% too narrow, by our tests."], "caution": "Some of these results are doubtful; see the notes after them.", "structure": {"cell": {"a": 6.463, "b": 7.107, "c": 6.799, "beta": 97.69}, "sites": [["Cu", "4e", 0.079, 0.1578, 0.0538], ["Cm", "4e", 0.3082, 0.5513, 0.1982], ["S", "4e", 0.0879, 0.6155, 0.7781], ["S", "4e", 0.4178, 0.2259, 0.0021]], "relaxed_in": "r²SCAN", "starting_structure": "a guess, made by putting other elements into another crystal's structure, with its cell estimated from like compounds, by learned potentials and a fit to DFT's volumes"}, "values": {"magnetic_order": "antiferromagnetic", "kind_of_order_is_decided_in_this_method": true, "net_moment_μB_per_formula_unit": 0.0, "site_moments_μB": {"Cm": [6.69, -6.69]}, "with_spin_orbit": {"sizes_of_spin_moments_μB": {"Cm": 6.52}}, "without_it_on_the_same_k_points": {"sizes_of_spin_moments_μB": {"Cm": 6.69}}, "list_of_orders": [{"order": "the ground state's order (spins opposed in all of the Cm–Cm pairs at 3.97 Å, all at 4.34 Å and half at 5.46 Å)", "energy_meV_per_magnetic_atom": -7.6}, {"order": "spins opposed in all of the Cm–Cm pairs at 3.97 Å, none at 4.34 Å and half at 5.46 Å", "energy_meV_per_magnetic_atom": -7.6}, {"order": "spins opposed in none of the Cm–Cm pairs at 3.97 Å, all at 4.34 Å and half at 5.46 Å", "energy_meV_per_magnetic_atom": -7.6}, {"order": "spins opposed in all of the Cm–Cm pairs at 3.97 Å, half at 4.34 Å and half at 5.46 Å", "energy_meV_per_magnetic_atom": -7.5}, {"order": "spins opposed in all of the Cm–Cm pairs at 3.97 Å, none at 4.34 Å and all at 5.46 Å", "energy_meV_per_magnetic_atom": -6.9}, {"order": "parallel spins", "energy_meV_per_magnetic_atom": 0}]}, "ground_state": {"method": "r²SCAN", "program": "dft", "energy_above_hull_meV_per_atom": 0}, "notes_on_the_results": {"notes": ["By their coarse meshes of k-points, the list's energies can be several meV off.", "Spins are opposed in all of the Cm–Cm pairs at 3.97 Å and in all at 4.34 Å. The spins form alternating (100) layers, 2.5 to 3.9 Å apart. The pairs that S bridges at over 140° are Cm–S–Cm at 5.46 Å (146 to 148°), half opposed.", "This is the lowest state found from 13 collinear starts. The list's distances and energies, per Cm, are from rougher runs with fewer k-points, on the structure relaxed from parallel spins. With the full k-points, and relaxed only where that promised a gain, this state lies 7.5 meV per Cm below parallel spins. Relaxing this order promised next to no gain, so its structure is the one to which the parallel start relaxed. The list leaves out further states, from −6.7 up."]}}